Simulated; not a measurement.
{"material": "I-42d MgGeP₂(001) on I-43m Li₃NbO₄(100)", "family": "junctions of semiconductors and insulators", "design": {"substrate": "Li3NbO4", "film": "MgGeP2", "fit": 1}, "method": "One abrupt interface between two stoichiometric slabs in vacuum, at 0 K, with the film strained to the substrate. Indices are on the axes of each space group's standard setting. Each crystal was relaxed beforehand in r²SCAN+rVV10 in VASP. The learned potential PET-MAD ranked its faces and endings, and with D3 chose the arrangement, and but for magnetic metals and some other magnets set the film's thinning and inner displacements and each slab's far face, which DFT holds as they are. r²SCAN+rVV10 in our DFT code (PAW, 480 eV, dipole correction) relaxed up to 6 Å on each side of the interface, and the same atoms of each slab alone, for up to three pairs of endings. The values are those of the pair with the highest work of separation less the cost of its two cuts, which is the potential's less what the bare slabs gain in DFT. That pair's bare film is then compared, by its shape, with a table, made once beforehand, of the substrates that this library's calculations relaxed for the same cut of its face. Here the most like of them lies clearly above the lowest in a cell that tiles this one, of those with no more paired anions. So the film is also started from that lowest slab, strained to fit, and relaxed and run in the same way as the search's. It ends 0.21 J/m² lower, so the work of separation, the film's bare levels and the dipole are that film's. The field that carries the film's band edges to the interface in the joined cell is still fitted with the search's own film. Band edges are those of the unstrained bulk crystals in HSE06, plus any spin–orbit shift, lined up by the atoms' potentials in each slab's middle, and followed to the interface along any field there. The spin–orbit shifts of Li₃NbO₄ and MgGeP₂ are from r²SCAN in VASP.", "check_against_measurements": {"summary": "The valence offsets were compared with published measurements on 103 pairs, whatever face was measured, and the conduction offsets on 40, many of them derived from measured gaps. They were 0.91 and 0.93 eV off (root mean square). Half of the valence offsets were within 0.38 eV, but 19 missed by over 1 eV, and the worst by 3.9 eV. Sorted afterwards, those with a face that is said to be made neutral by a partly filled plane, or with a warning of a field, did no better than predicting no change, and those with a gap of over 6 eV were about 1.2 eV off. The work and the dipole are unchecked. About a fifth of the library was added after this comparison: most of its magnets, ordered alloys and semimetals, every crystal of over 24 atoms, and those with Pr, Nd or a noble gas.", "properties": {"valence offset": {"bar": "missed, with a mean error in a change of 0.92 eV, against a bar of 0.35 and 1.76 for predicting no change", "least_change_taken_as_resolved": "0.95 eV"}, "conduction offset": {"bar": "missed, with a mean error in a change of 0.70 eV, against a bar of 0.35 and 1.42 for predicting no change", "least_change_taken_as_resolved": "0.95 eV"}}}, "known_limit": "Our DFT code often warns that a k-mesh, which is shifted off Γ, lacks the crystal's symmetry. For 107 bulk crystals with that warning, the HSE06 gaps were within 0.1 eV of VASP's. Its effect on the slabs is untested.", "warnings": ["Only those faces of Li₃NbO₄ that have small cells were tried, so it may have one of lower energy.", "Nothing tests how far the two crystals would react in time, or whether this interface could be grown. Other faces, endings or oxygen contents can give very different values."], "caution": "Some of these results are doubtful; see the notes after them.", "substrate": {"formula": "Li3NbO4", "space_group": "I-43m", "lattice_lengths_A": [8.359, 8.359, 8.359], "face": "(100)", "cells_in_the_ending": 1, "outer_planes_before_relaxing": "Li₆Nb₂O₈, Li₆Nb₂O₈ at 2.3 Å", "on_the_relaxed_bare_face": "each element's outermost atom lies at a depth of 0.0 Å for O, 0.1 Å for Li and 0.4 Å for Nb", "hse06_gap_eV": 5.48, "r2scan_rvv10_gap_without_spin_orbit_coupling_eV": 4.44, "spin_orbit_coupling_included": true, "bare_ionisation_energy_eV": 7.31, "bare_electron_affinity_eV": 1.83}, "film": {"formula": "MgGeP2", "space_group": "I-42d", "lattice_lengths_A": [5.746, 5.746, 10.588], "face": "(001)", "cells_in_the_ending": 1, "outer_planes_before_relaxing": "P, MgGe at 1.3 Å, P₂ at 2.6 Å (the cut goes through a plane of P₂, and leaves it partly filled, with P)", "on_the_relaxed_bare_face": "each element's outermost atom lies at a depth of 0.0 Å for P, 0.8 Å for Ge and 1.1 Å for Mg", "note": "The lattice lengths are the unstrained crystal's, and the bare levels the strained film's.", "hse06_gap_eV": 2.09, "r2scan_rvv10_gap_without_spin_orbit_coupling_eV": 1.67, "spin_orbit_coupling_included": true, "bare_ionisation_energy_eV": 5.76, "bare_electron_affinity_eV": 3.68}, "fit": "2 cells of MgGeP₂(001) on 1 of Li₃NbO₄(100), with [110] along [001], in 69.9 Å² and 216 atoms; the film is strained by +2.9% and +2.9% in the plane and −4.2% along its normal", "values": {"valence_offset_eV": null, "conduction_offset_eV": null, "work_of_separation_J_per_m2": null, "shortest_distance_across_A": 1.73, "interface_dipole_eV": null, "alignment": null}, "standard_errors": {}, "definitions": {"valence_offset_eV": "The film's valence edge less the substrate's.", "conduction_offset_eV": "The film's conduction edge less the substrate's.", "work_of_separation_J_per_m2": "The energy to part the interface into two relaxed slabs, with the film still strained.", "shortest_distance_across_A": "The shortest distance between an atom of the substrate and one of the film.", "interface_dipole_eV": "How far joining raises the film's levels against the substrate's, from where a common vacuum level puts them."}, "search": ["Li₃NbO₄ ends, before relaxing and in one cell of its face, in Li₆Nb₂O₈, Li₆Nb₂O₈ at 2.3 Å", "MgGeP₂ ends, before relaxing and in one cell of its face, in P, MgGe at 1.3 Å, P₂ at 2.6 Å (the cut goes through a plane of P₂, and leaves it partly filled, with P)"], "other_endings": [], "bonding": "shortest distance across 1.73 Å (P–O, the film's atom first); contacts within 1.17 times their covalent radii and 0.7 Å of both atoms' shortest: P–O 2.9 per nm² at 1.73–1.79 Å, P–Li 1.4 per nm² at 2.43 Å, Ge–Li 1.4 per nm² at 2.71 Å, Ge–Nb 1.4 per nm² at 2.91 Å, Mg–Li 1.4 per nm² at 3.12 Å", "structure": {"cell_A": [[8.359, 0.0, 0.0], [0.0, 8.359, 0.0], [0.0, 0.0, 51.84]], "symbols": "Li Li O O Li Li Li Li O O O O O O Nb Nb Nb Nb O O O O O O Li Li Li Li O O Li Li Li Li O O Li Li Li Li O O O O O O Nb Nb Nb Nb O O O O O O Li Li Li Li O O Li Li Li Li O O Li Li Li Li O O O O O O Nb Nb Nb Nb O O O O O O Li Li Li Li O O Li Li Li Li O O Li Li Li Li O O O O O O Nb Nb Nb Nb O O O O O O Li Li Li Li O O Li Li Li Li O O Li Li Li Li O O O O O O Nb Nb Nb Nb O O O O O O Li Li Li Li O O Li Li P Mg Ge P P Mg Ge P P Mg Ge P P Mg Ge P P Mg Ge P P Mg Ge P P Mg Ge P P Mg Ge P P Mg Ge P P Mg Ge P P Mg Ge P P Mg Ge P P Mg Ge P P Mg Ge P", "substrate_atoms": 160, "positions_from_the_learned_potential_A": [[7.3, 1.06, 6.88], [1.06, 7.3, 6.88], [3.27, 3.27, 6.77], [5.09, 5.08, 6.76], [7.44, 5.17, 6.85], [0.92, 3.19, 6.86], [5.17, 7.45, 6.85], [3.19, 0.91, 6.85], [1.2, 5.18, 6.82], [7.16, 3.18, 6.82], [5.18, 1.19, 6.82], [3.18, 7.16, 6.82], [7.32, 7.32, 7.0], [1.04, 1.03, 7.01], [5.29, 3.07, 7.1], [3.07, 5.29, 7.1], [1.19, 1.18, 8.85], [7.18, 7.17, 8.85], [3.14, 5.23, 8.94], [5.23, 3.13, 8.94], [3.05, 1.03, 9.01], [5.31, 7.33, 9.01], [7.32, 5.31, 9.01], [1.03, 3.05, 9.01], [5.06, 1.0, 9.03], [3.3, 7.36, 9.03], [7.36, 3.29, 9.03], [1.0, 5.06, 9.02], [7.41, 0.95, 9.07], [0.95, 7.4, 9.07], [3.16, 3.16, 9.19], [5.2, 5.2, 9.2], [3.16, 5.2, 10.96], [5.2, 3.16, 10.96], [7.41, 7.41, 11.0], [0.95, 0.95, 10.99], [3.29, 1.0, 11.05], [5.07, 7.36, 11.04], [1.0, 3.28, 11.04], [7.36, 5.07, 11.05], [5.32, 1.03, 11.07], [3.04, 7.33, 11.07], [1.03, 5.32, 11.07], [7.33, 3.04, 11.07], [3.15, 3.15, 11.17], [5.21, 5.21, 11.17], [1.18, 7.18, 11.21], [7.18, 1.18, 11.21], [5.36, 5.36, 13.04], [3.0, 3.0, 13.04], [7.33, 1.03, 13.08], [1.03, 7.33, 13.08], [7.22, 5.21, 13.19], [1.14, 3.15, 13.19], [3.15, 1.14, 13.19], [5.21, 7.22, 13.19], [0.89, 5.19, 13.2], [7.47, 3.17, 13.2], [3.17, 7.47, 13.2], [5.19, 0.89, 13.2], [3.23, 5.13, 13.26], [5.13, 3.23, 13.26], [7.35, 7.35, 13.33], [1.01, 1.01, 13.33], [7.35, 1.01, 15.1], [1.01, 7.35, 15.1], [3.23, 3.23, 15.17], [5.13, 5.13, 15.17], [7.47, 5.19, 15.23], [0.89, 3.17, 15.23], [5.19, 7.47, 15.23], [3.17, 0.89, 15.23], [1.14, 5.21, 15.25], [7.22, 3.15, 15.25], [5.21, 1.14, 15.25], [3.15, 7.22, 15.25], [7.33, 7.33, 15.35], [1.03, 1.03, 15.35], [5.36, 3.0, 15.39], [3.0, 5.36, 15.39], [1.18, 1.18, 17.22], [7.18, 7.18, 17.22], [3.15, 5.21, 17.26], [5.21, 3.15, 17.26], [3.04, 1.03, 17.36], [5.32, 7.33, 17.36], [7.33, 5.32, 17.36], [1.03, 3.04, 17.36], [5.07, 1.01, 17.38], [3.29, 7.35, 17.38], [7.35, 3.29, 17.38], [1.01, 5.07, 17.38], [7.41, 0.95, 17.44], [0.95, 7.41, 17.44], [3.17, 3.17, 17.51], [5.19, 5.19, 17.51], [3.17, 5.19, 19.28], [5.19, 3.17, 19.28], [7.41, 7.41, 19.35], [0.95, 0.95, 19.35], [3.29, 1.01, 19.41], [5.07, 7.35, 19.41], [1.01, 3.29, 19.41], [7.35, 5.07, 19.41], [5.32, 1.03, 19.43], [3.04, 7.33, 19.43], [1.03, 5.32, 19.43], [7.33, 3.04, 19.43], [3.15, 3.15, 19.53], [5.21, 5.21, 19.53], [1.18, 7.18, 19.57], [7.18, 1.18, 19.57], [5.36, 5.38, 21.38], [2.98, 3.0, 21.38], [7.32, 1.03, 21.45], [1.02, 7.33, 21.45], [7.21, 5.21, 21.55], [1.13, 3.15, 21.53], [3.15, 1.15, 21.55], [5.22, 7.23, 21.54], [0.85, 5.2, 21.55], [7.47, 3.17, 21.52], [3.16, 7.51, 21.54], [5.19, 0.9, 21.53], [3.26, 5.11, 21.6], [5.16, 3.2, 21.66], [7.36, 7.36, 21.65], [0.99, 1.01, 21.64], [7.37, 0.98, 23.44], [0.97, 7.38, 23.44], [3.23, 3.23, 23.54], [5.13, 5.13, 23.54], [7.43, 5.27, 23.58], [0.86, 3.18, 23.52], [5.2, 7.5, 23.53], [3.07, 0.9, 23.58], [1.12, 5.21, 23.55], [7.22, 3.15, 23.61], [5.2, 1.15, 23.61], [3.16, 7.25, 23.57], [7.32, 7.35, 23.76], [0.99, 1.06, 23.73], [5.37, 3.01, 23.68], [2.99, 5.39, 23.7], [1.11, 1.26, 25.6], [7.12, 7.21, 25.65], [3.14, 5.22, 25.55], [5.27, 3.07, 25.67], [2.96, 1.0, 25.65], [5.28, 7.4, 25.8], [7.28, 5.33, 25.62], [1.0, 3.12, 25.74], [4.87, 0.93, 25.56], [3.18, 7.35, 25.73], [7.36, 3.38, 25.79], [0.91, 5.1, 25.51], [7.54, 0.83, 25.93], [1.09, 7.28, 25.75], [3.0, 3.26, 25.7], [5.12, 5.32, 25.72], [3.66, 1.22, 45.08], [1.73, 0.4, 43.77], [0.78, 4.71, 43.51], [1.52, 6.6, 42.41], [1.16, 2.63, 42.49], [7.6, 6.79, 41.22], [3.45, 6.71, 41.11], [7.74, 0.59, 39.85], [3.3, 0.36, 39.91], [1.35, 4.64, 38.61], [1.35, 0.47, 38.61], [1.49, 2.42, 37.34], [1.21, 6.87, 37.34], [3.44, 6.73, 36.07], [7.62, 6.73, 36.07], [3.57, 0.6, 34.8], [7.48, 0.32, 34.8], [1.35, 0.46, 33.54], [1.35, 4.65, 33.53], [1.48, 6.61, 32.27], [1.21, 2.69, 32.28], [7.6, 6.65, 31.01], [3.43, 6.74, 30.99], [7.77, 0.56, 29.82], [3.3, 0.29, 29.62], [1.45, 4.84, 28.62], [1.29, 0.71, 28.4], [0.69, 7.0, 27.4], [7.84, 5.4, 45.08], [5.91, 4.58, 43.77], [4.96, 0.53, 43.51], [5.7, 2.42, 42.41], [5.34, 6.81, 42.49], [3.42, 2.61, 41.22], [7.63, 2.53, 41.11], [3.56, 4.77, 39.85], [7.48, 4.54, 39.91], [5.53, 0.46, 38.61], [5.53, 4.65, 38.61], [5.67, 6.6, 37.34], [5.39, 2.69, 37.34], [7.62, 2.55, 36.07], [3.44, 2.55, 36.07], [7.75, 4.78, 34.8], [3.3, 4.5, 34.8], [5.53, 4.64, 33.54], [5.53, 0.47, 33.53], [5.66, 2.43, 32.28], [5.38, 6.87, 32.27], [3.43, 2.49, 31.0], [7.61, 2.55, 31.01], [3.67, 4.75, 29.79], [7.52, 4.45, 29.66], [5.59, 0.82, 28.57], [5.58, 5.0, 28.37], [4.82, 2.96, 27.36]], "relaxed_positions_A": [[7.3, 1.06, 6.88], [1.06, 7.3, 6.88], [3.27, 3.27, 6.77], [5.09, 5.08, 6.76], [7.44, 5.17, 6.85], [0.92, 3.19, 6.86], [5.17, 7.45, 6.85], [3.19, 0.91, 6.85], [1.2, 5.18, 6.82], [7.16, 3.18, 6.82], [5.18, 1.19, 6.82], [3.18, 7.16, 6.82], [7.32, 7.32, 7.0], [1.04, 1.03, 7.01], [5.29, 3.07, 7.1], [3.07, 5.29, 7.1], [1.19, 1.18, 8.85], [7.18, 7.17, 8.85], [3.14, 5.23, 8.94], [5.23, 3.13, 8.94], [3.05, 1.03, 9.01], [5.31, 7.33, 9.01], [7.32, 5.31, 9.01], [1.03, 3.05, 9.01], [5.06, 1.0, 9.03], [3.3, 7.36, 9.03], [7.36, 3.29, 9.03], [1.0, 5.06, 9.02], [7.41, 0.95, 9.07], [0.95, 7.4, 9.07], [3.16, 3.16, 9.19], [5.2, 5.2, 9.2], [3.16, 5.2, 10.96], [5.2, 3.16, 10.96], [7.41, 7.41, 11.0], [0.95, 0.95, 10.99], [3.29, 1.0, 11.05], [5.07, 7.36, 11.04], [1.0, 3.28, 11.04], [7.36, 5.07, 11.05], [5.32, 1.03, 11.07], [3.04, 7.33, 11.07], [1.03, 5.32, 11.07], [7.33, 3.04, 11.07], [3.15, 3.15, 11.17], [5.21, 5.21, 11.17], [1.18, 7.18, 11.21], [7.18, 1.18, 11.21], [5.36, 5.36, 13.04], [3.0, 3.0, 13.04], [7.33, 1.03, 13.08], [1.03, 7.33, 13.08], [7.22, 5.21, 13.19], [1.14, 3.15, 13.19], [3.15, 1.14, 13.19], [5.21, 7.22, 13.19], [0.89, 5.19, 13.2], [7.47, 3.17, 13.2], [3.17, 7.47, 13.2], [5.19, 0.89, 13.2], [3.23, 5.13, 13.26], [5.13, 3.23, 13.26], [7.35, 7.35, 13.33], [1.01, 1.01, 13.33], [7.35, 1.01, 15.1], [1.01, 7.35, 15.1], [3.23, 3.23, 15.17], [5.13, 5.13, 15.17], [7.47, 5.19, 15.23], [0.89, 3.17, 15.23], [5.19, 7.47, 15.23], [3.17, 0.89, 15.23], [1.14, 5.21, 15.25], [7.22, 3.15, 15.25], [5.21, 1.14, 15.25], [3.15, 7.22, 15.25], [7.33, 7.33, 15.35], [1.03, 1.03, 15.35], [5.36, 3.0, 15.39], [3.0, 5.36, 15.39], [1.18, 1.18, 17.22], [7.18, 7.18, 17.22], [3.15, 5.21, 17.26], [5.21, 3.15, 17.26], [3.04, 1.03, 17.36], [5.32, 7.33, 17.36], [7.33, 5.32, 17.36], [1.03, 3.04, 17.36], [5.07, 1.01, 17.38], [3.29, 7.35, 17.38], [7.35, 3.29, 17.38], [1.01, 5.07, 17.38], [7.41, 0.95, 17.44], [0.95, 7.41, 17.44], [3.17, 3.17, 17.51], [5.19, 5.19, 17.51], [3.17, 5.19, 19.28], [5.19, 3.17, 19.28], [7.41, 7.41, 19.35], [0.95, 0.95, 19.35], [3.29, 1.01, 19.41], [5.07, 7.35, 19.41], [1.01, 3.29, 19.41], [7.35, 5.07, 19.41], [5.32, 1.03, 19.43], [3.04, 7.33, 19.43], [1.03, 5.32, 19.43], [7.33, 3.04, 19.43], [3.15, 3.15, 19.53], [5.21, 5.21, 19.53], [1.18, 7.18, 19.57], [7.18, 1.18, 19.57], [5.36, 5.38, 21.39], [2.99, 3.0, 21.4], [7.32, 1.03, 21.44], [1.02, 7.34, 21.43], [7.22, 5.21, 21.54], [1.13, 3.14, 21.54], [3.15, 1.14, 21.54], [5.22, 7.23, 21.54], [0.85, 5.2, 21.56], [7.46, 3.17, 21.56], [3.17, 7.51, 21.56], [5.19, 0.9, 21.57], [3.25, 5.12, 21.59], [5.16, 3.21, 21.66], [7.35, 7.36, 21.72], [0.99, 1.01, 21.71], [7.36, 0.98, 23.51], [0.97, 7.37, 23.48], [3.22, 3.24, 23.52], [5.13, 5.14, 23.53], [7.43, 5.27, 23.62], [0.85, 3.18, 23.56], [5.21, 7.49, 23.6], [3.08, 0.9, 23.62], [1.12, 5.22, 23.56], [7.21, 3.15, 23.6], [5.2, 1.16, 23.62], [3.15, 7.24, 23.56], [7.33, 7.35, 23.76], [0.99, 1.05, 23.74], [5.36, 3.02, 23.72], [2.99, 5.39, 23.71], [1.11, 1.26, 25.62], [7.13, 7.21, 25.66], [3.14, 5.22, 25.55], [5.28, 3.1, 25.69], [2.97, 1.02, 25.65], [5.27, 7.4, 25.75], [7.28, 5.33, 25.63], [1.0, 3.11, 25.74], [4.9, 0.95, 25.64], [3.2, 7.35, 25.77], [7.35, 3.39, 25.88], [0.94, 5.12, 25.56], [7.53, 0.84, 25.91], [1.1, 7.29, 25.78], [3.0, 3.25, 25.77], [5.12, 5.32, 25.8], [3.68, 1.19, 45.19], [1.75, 0.37, 43.87], [0.8, 4.68, 43.61], [1.55, 6.58, 42.52], [1.19, 2.61, 42.6], [7.62, 6.76, 41.32], [3.48, 6.68, 41.21], [7.77, 0.56, 39.96], [3.32, 0.33, 40.02], [1.37, 4.62, 38.71], [1.37, 0.44, 38.71], [1.51, 2.39, 37.44], [1.24, 6.84, 37.45], [3.46, 6.71, 36.18], [7.65, 6.71, 36.17], [3.6, 0.58, 34.91], [7.51, 0.3, 34.91], [1.37, 0.44, 33.64], [1.37, 4.62, 33.64], [1.5, 6.58, 32.36], [1.22, 2.65, 32.39], [7.62, 6.64, 31.1], [3.45, 6.71, 31.07], [7.77, 0.53, 29.87], [3.3, 0.28, 29.69], [1.44, 4.85, 28.7], [1.29, 0.67, 28.46], [0.66, 6.98, 27.43], [7.86, 5.37, 45.19], [5.93, 4.55, 43.87], [4.98, 0.5, 43.61], [5.73, 2.4, 42.52], [5.37, 6.79, 42.6], [3.44, 2.58, 41.32], [7.66, 2.5, 41.21], [3.59, 4.74, 39.96], [7.5, 4.51, 40.02], [5.55, 0.44, 38.71], [5.55, 4.62, 38.71], [5.69, 6.57, 37.44], [5.42, 2.66, 37.45], [7.64, 2.53, 36.18], [3.47, 2.53, 36.17], [7.78, 4.76, 34.91], [3.33, 4.48, 34.91], [5.55, 4.62, 33.64], [5.55, 0.44, 33.64], [5.68, 2.4, 32.36], [5.4, 6.84, 32.37], [3.43, 2.47, 31.11], [7.64, 2.53, 31.1], [3.66, 4.71, 29.86], [7.53, 4.43, 29.73], [5.58, 0.87, 28.68], [5.57, 4.98, 28.46], [4.78, 2.98, 27.41]], "largest_force_eV_per_A": 0.069}, "notes_on_the_results": {"warnings": ["MgGeP₂'s bare levels, and so the dipole, are those of its partly filled plane, and may be far from a real surface's. So may the line-up, where the crystals hardly bond.", "Alone, the slab of MgGeP₂ has rearranged, moving an atom of P by 1.6 Å. Its bare levels are that slab's, and the work is measured against it.", "The joined cell is the search's own, and wasn't started again from the lower bare film, so it may not be the lowest. A lower one would have a higher work, and could have another line-up and dipole.", "The comparison with measurements had each search's own bare slabs and joined cell, so it doesn't test a work that is found this way."], "why_null": "Values of work_of_separation_J_per_m2, valence_offset_eV, conduction_offset_eV, interface_dipole_eV and alignment that aren't known to be sound are left out."}, "run_times": ["structure search with the learned potential PET-MAD and D3 (216 atoms): 381 s on 16 vCPUs (Intel Xeon).", "r²SCAN+rVV10 potentials and edges of a bulk crystal in our DFT code, 2 runs (8 to 32 atoms): 5 to 9 s each on 16 vCPUs (AMD EPYC).", "HSE06 band edges of a bulk crystal in our DFT code (32 atoms): 17 s on 60 vCPUs (AMD EPYC).", "HSE06 band edges of a bulk crystal in our DFT code (8 atoms): 10 s on 16 vCPUs (AMD EPYC).", "r²SCAN+rVV10 relaxation of a slab in our DFT code, 3 runs (56 to 216 atoms): 46 to 943 s each on 16 vCPUs (AMD EPYC, Intel Xeon).", "r²SCAN+rVV10 single point of a slab in our DFT code, 3 runs (56 to 216 atoms): 36 to 369 s each on 16 vCPUs (AMD EPYC).", "r²SCAN+rVV10 relaxation of the film that starts from the table's slab in our DFT code (56 atoms): 189 s on 16 vCPUs (Intel Xeon).", "r²SCAN+rVV10 single point of the film that starts from the table's slab in our DFT code (56 atoms): 100 s on 16 vCPUs (Intel Xeon).", "HSE06 band edges of Li₃NbO₄, at listed points and over the zone, in our DFT code (32 atoms): 26 s on 16 vCPUs (Intel Xeon).", "HSE06 band edges of MgGeP₂, at listed points and over the zone, in our DFT code (8 atoms): 14 s on 16 vCPUs (AMD EPYC)."]}